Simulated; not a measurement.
{"material": "P2₁/c HfO₂(11-1) on P6₃mc CdS(10-10)", "family": "junctions of semiconductors and insulators", "design": {"substrate": "CdS", "film": "HfO2", "fit": 1}, "method": "One abrupt interface between two stoichiometric slabs in vacuum, at 0 K, with the film strained to the substrate. Indices are on the axes of each space group's standard setting. Each crystal was relaxed beforehand in r²SCAN+rVV10 in VASP. The learned potential PET-MAD ranked its faces and endings, and with D3 chose the arrangement, and but for magnetic metals and some other magnets set the film's thinning and inner displacements and each slab's far face, which DFT holds as they are. r²SCAN+rVV10 in our DFT code (PAW, 480 eV, dipole correction) relaxed up to 6 Å on each side of the interface, and the same atoms of each slab alone, for up to three pairs of endings. The values are those of the pair with the highest work of separation less the cost of its two cuts, which is the potential's less what the bare slabs gain in DFT. Band edges are those of the unstrained bulk crystals in HSE06, plus any spin–orbit shift from r²SCAN in VASP, lined up by the atoms' potentials in each slab's middle, and followed to the interface along any field there.", "check_against_measurements": {"summary": "The valence offsets were compared with published measurements on 103 pairs, whatever face was measured, and the conduction offsets on 40, many of them derived from measured gaps. They were 0.91 and 0.93 eV off (root mean square). Half of the valence offsets were within 0.38 eV, but 19 missed by over 1 eV, and the worst by 3.9 eV. Sorted afterwards, those with a face that is said to be made neutral by a partly filled plane, or with a warning of a field, did no better than predicting no change, and those with a gap of over 6 eV were about 1.2 eV off. The work and the dipole are unchecked. About a fifth of the library was added after this comparison: most of its magnets, ordered alloys and semimetals, every crystal of over 24 atoms, and those with Pr, Nd or a noble gas.", "properties": {"valence offset": {"bar": "missed, with a mean error in a change of 0.92 eV, against a bar of 0.35 and 1.76 for predicting no change", "least_change_taken_as_resolved": "0.95 eV"}, "conduction offset": {"bar": "missed, with a mean error in a change of 0.70 eV, against a bar of 0.35 and 1.42 for predicting no change", "least_change_taken_as_resolved": "0.95 eV"}}}, "warnings": ["Nothing tests how far the two crystals would react in time, or whether this interface could be grown. Other faces, endings or oxygen contents can give very different values."], "substrate": {"formula": "CdS", "space_group": "P6_3mc", "lattice_lengths_A": [4.149, 4.149, 6.761], "face": "(10-10)", "cells_in_the_ending": 1, "outer_planes_before_relaxing": "CdS, CdS at 1.2 Å", "on_the_relaxed_bare_face": "each element's outermost atom lies at a depth of 0.0 Å for S and 0.8 Å for Cd", "hse06_gap_eV": 2.19, "r2scan_rvv10_gap_without_spin_orbit_coupling_eV": 1.59, "spin_orbit_coupling_included": true, "bare_ionisation_energy_eV": 6.74, "bare_electron_affinity_eV": 4.55}, "film": {"formula": "HfO2", "space_group": "P2_1/c", "lattice_lengths_A": [5.093, 5.17, 5.267], "face": "(11-1)", "cells_in_the_ending": 1, "outer_planes_before_relaxing": "O, O₂ at 0.5 Å, Hf₂O at 1.0 Å, Hf₂O at 1.4 Å", "on_the_relaxed_bare_face": "each element's outermost atom lies at a depth of 0.0 Å for O and 0.9 Å for Hf", "note": "The lattice lengths are the unstrained crystal's, and the bare levels the strained film's.", "hse06_gap_eV": 5.67, "r2scan_rvv10_gap_without_spin_orbit_coupling_eV": 4.57, "spin_orbit_coupling_included": true, "bare_ionisation_energy_eV": 8.06, "bare_electron_affinity_eV": 2.4}, "fit": "2 cells of HfO₂(11-1) on 3 of CdS(10-10), with [101] along [0001], in 84.2 Å² and 216 atoms; the film is strained by +1.1% and −4.5% in the plane and +1.6% along its normal", "values": {"valence_offset_eV": -1.83, "conduction_offset_eV": 1.64, "work_of_separation_J_per_m2": 0.74, "shortest_distance_across_A": 2.35, "interface_dipole_eV": -0.51, "alignment": "straddling (type I), with the lower conduction edge in CdS and the higher valence edge in CdS"}, "standard_errors": {}, "definitions": {"valence_offset_eV": "The film's valence edge less the substrate's.", "conduction_offset_eV": "The film's conduction edge less the substrate's.", "work_of_separation_J_per_m2": "The energy to part the interface into two relaxed slabs, with the film still strained.", "shortest_distance_across_A": "The shortest distance between an atom of the substrate and one of the film.", "interface_dipole_eV": "How far joining raises the film's levels against the substrate's, from where a common vacuum level puts them."}, "search": ["the learned potential PET-MAD, with D3's dispersion, relaxed 32 placings, and has a work of separation of 0.68 J/m² for this one", "CdS ends, before relaxing and in one cell of its face, in CdS, CdS at 1.2 Å", "HfO₂ ends, before relaxing and in one cell of its face, in O, O₂ at 0.5 Å, Hf₂O at 1.0 Å, Hf₂O at 1.4 Å"], "other_endings": [], "bonding": "shortest distance across 2.35 Å (O–Cd, the film's atom first); contacts within 1.17 times their covalent radii and 0.7 Å of both atoms' shortest: O–Cd 3.6 per nm² at 2.35–2.44 Å, Hf–S 3.6 per nm² at 2.63–2.97 Å", "structure": {"cell_A": [[0.0, 6.761, 0.0], [-12.448, 0.0, 0.0], [0.0, 0.0, 53.76]], "symbols": "Cd S Cd S Cd S Cd S Cd S Cd S Cd S Cd S Cd S Cd S Cd S Cd S Cd S Cd S Cd S Cd S Cd S Cd S Cd S Cd S Cd S Cd S Cd S Cd S Cd S Cd S Cd S Cd S Cd S Cd S Cd S Cd S Cd S Cd S Cd S Cd S O O O Hf O Hf Hf O Hf O O O O O O Hf O Hf Hf O Hf O O O O O O Hf O Hf Hf O Hf O O O O O O Hf O Hf Hf O Hf O O O O O O Hf O Hf Hf O Hf O O O O O O Hf O Hf Hf O Hf O O O O O O Hf O Hf Hf O Hf O O O O O O Hf O Hf Hf O Hf O O O O O O Hf O Hf Hf O Hf O O O O O O Hf O Hf Hf O Hf O O O O O O Hf O Hf Hf O Hf O O O O O O Hf O Hf Hf O Hf O O O", "substrate_atoms": 72, "positions_from_the_learned_potential_A": [[-6.22, 6.3, 8.01], [-6.22, 4.02, 7.26], [-8.3, 3.36, 8.5], [-8.3, 0.77, 8.65], [-4.15, 6.71, 11.07], [-4.15, 4.18, 10.96], [-6.22, 3.38, 12.19], [-6.22, 0.84, 12.19], [-6.22, 0.0, 14.59], [-6.22, 4.22, 14.59], [-8.3, 3.38, 15.78], [-8.3, 0.84, 15.78], [-4.15, 0.0, 18.18], [-4.15, 4.22, 18.18], [-6.22, 3.38, 19.38], [-6.22, 0.84, 19.38], [-6.22, 0.0, 21.77], [-6.22, 4.22, 21.77], [-8.3, 3.35, 22.91], [-8.32, 0.82, 23.01], [-4.1, 0.1, 25.22], [-4.21, 4.32, 25.41], [-6.32, 3.2, 26.38], [-6.16, 0.73, 26.44], [-2.07, 6.3, 8.01], [-2.07, 4.02, 7.26], [-4.15, 3.36, 8.5], [-4.15, 0.77, 8.65], [-12.45, 6.71, 11.07], [-12.45, 4.18, 10.96], [-2.07, 3.38, 12.19], [-2.07, 0.84, 12.19], [-2.07, 0.0, 14.59], [-2.07, 4.22, 14.59], [-4.15, 3.38, 15.78], [-4.15, 0.84, 15.78], [-0.0, 0.0, 18.18], [-0.0, 4.22, 18.18], [-2.07, 3.38, 19.38], [-2.07, 0.84, 19.38], [-2.07, 0.0, 21.77], [-2.07, 4.22, 21.77], [-4.14, 3.44, 23.03], [-4.16, 0.91, 22.84], [-0.05, 0.04, 25.37], [-12.2, 4.25, 25.3], [-1.94, 3.89, 26.41], [-2.1, 1.26, 26.14], [-10.37, 6.3, 8.01], [-10.37, 4.02, 7.26], [-12.45, 3.36, 8.5], [-12.45, 0.77, 8.65], [-8.3, 6.71, 11.07], [-8.3, 4.18, 10.96], [-10.37, 3.38, 12.19], [-10.37, 0.84, 12.19], [-10.37, 0.0, 14.59], [-10.37, 4.22, 14.59], [-12.45, 3.38, 15.78], [-12.45, 0.84, 15.78], [-8.3, 0.0, 18.18], [-8.3, 4.22, 18.18], [-10.37, 3.38, 19.38], [-10.37, 0.84, 19.38], [-10.37, 0.0, 21.77], [-10.37, 4.22, 21.77], [-0.01, 3.36, 22.96], [-12.44, 0.83, 22.94], [-8.33, 0.02, 25.44], [-8.32, 4.23, 25.31], [-10.22, 3.03, 26.44], [-10.47, 0.51, 26.79], [-9.65, 0.08, 46.5], [-10.32, 3.13, 46.1], [-7.23, 5.04, 46.04], [-9.33, 5.11, 45.6], [-11.32, 5.25, 45.18], [-5.95, 6.7, 45.29], [-6.59, 3.27, 45.06], [-7.42, 1.43, 45.69], [-9.4, 1.48, 45.12], [-11.45, 1.34, 44.51], [-8.48, 3.45, 44.33], [-8.96, 6.37, 44.06], [-5.82, 0.1, 43.3], [-6.35, 2.94, 42.96], [-9.59, 1.7, 42.79], [-5.44, 4.93, 42.39], [-7.41, 5.11, 42.15], [-8.3, 3.2, 42.13], [-8.89, 6.5, 42.02], [-9.8, 4.58, 42.01], [-5.51, 1.41, 41.71], [-7.59, 1.23, 41.34], [-10.83, 0.01, 41.17], [-5.33, 6.22, 40.81], [-7.91, 3.39, 40.12], [-8.64, 6.21, 39.76], [-5.66, 1.63, 39.57], [-7.74, 1.45, 39.2], [-9.71, 1.67, 39.06], [-10.56, 6.51, 38.93], [-11.2, 3.02, 38.8], [-5.83, 4.48, 38.68], [-7.79, 4.7, 38.54], [-9.88, 4.51, 38.16], [-6.9, 6.69, 37.98], [-7.62, 2.75, 37.62], [-10.2, 6.69, 36.93], [-10.93, 2.75, 36.57], [-7.95, 4.93, 36.39], [-10.03, 4.74, 36.01], [-5.78, 1.58, 35.87], [-6.63, 6.42, 35.74], [-7.27, 2.93, 35.62], [-8.12, 1.01, 35.49], [-10.09, 1.23, 35.35], [-5.95, 4.42, 34.97], [-9.19, 3.22, 34.79], [-9.91, 6.05, 34.43], [-6.27, 6.6, 33.74], [-6.96, 2.66, 33.36], [-10.25, 1.46, 33.2], [-6.11, 4.66, 32.81], [-8.07, 4.89, 32.74], [-8.91, 2.95, 32.58], [-9.56, 6.23, 32.41], [-10.4, 4.28, 32.27], [-6.18, 1.11, 32.14], [-8.25, 0.95, 31.78], [-11.51, 6.51, 31.6], [-5.96, 5.89, 31.14], [-8.33, 3.19, 30.62], [-9.36, 5.9, 30.25], [-6.35, 1.34, 30.01], [-8.4, 1.16, 29.57], [-10.36, 1.44, 29.74], [-11.2, 6.23, 29.41], [-5.62, 6.18, 29.13], [-6.35, 4.07, 28.61], [-8.42, 4.33, 29.02], [-10.52, 4.27, 28.52], [-7.6, 6.24, 28.62], [-8.43, 2.51, 28.09], [-3.42, 3.46, 46.5], [-4.09, 6.51, 46.1], [-1.0, 1.66, 46.04], [-3.11, 1.73, 45.6], [-5.09, 1.87, 45.18], [-12.18, 3.32, 45.29], [-0.36, 6.65, 45.06], [-1.19, 4.81, 45.69], [-3.17, 4.86, 45.12], [-5.22, 4.72, 44.51], [-2.25, 0.07, 44.33], [-2.73, 2.99, 44.06], [-12.04, 3.48, 43.3], [-0.12, 6.32, 42.96], [-3.36, 5.08, 42.79], [-11.66, 1.54, 42.39], [-1.19, 1.73, 42.15], [-2.07, 6.58, 42.13], [-2.67, 3.12, 42.02], [-3.57, 1.2, 42.01], [-11.74, 4.79, 41.71], [-1.37, 4.61, 41.34], [-4.61, 3.39, 41.17], [-11.55, 2.84, 40.81], [-1.69, 0.01, 40.12], [-2.41, 2.83, 39.76], [-11.88, 5.01, 39.57], [-1.52, 4.83, 39.2], [-3.48, 5.05, 39.06], [-4.33, 3.13, 38.93], [-4.98, 6.4, 38.8], [-12.05, 1.1, 38.68], [-1.57, 1.32, 38.54], [-3.65, 1.13, 38.16], [-0.68, 3.31, 37.98], [-1.4, 6.13, 37.62], [-3.98, 3.31, 36.93], [-4.71, 6.13, 36.57], [-1.73, 1.55, 36.39], [-3.81, 1.36, 36.01], [-12.0, 4.96, 35.87], [-0.4, 3.04, 35.74], [-1.05, 6.31, 35.62], [-1.9, 4.39, 35.49], [-3.86, 4.61, 35.35], [-12.17, 1.04, 34.97], [-2.97, 6.6, 34.79], [-3.69, 2.67, 34.43], [-0.05, 3.22, 33.74], [-0.77, 6.06, 33.39], [-4.04, 4.84, 33.18], [-12.33, 1.26, 32.85], [-1.86, 1.49, 32.71], [-2.71, 6.34, 32.52], [-3.31, 2.84, 32.42], [-4.21, 0.93, 32.27], [-12.38, 4.54, 32.2], [-2.01, 4.36, 31.82], [-5.27, 3.13, 31.55], [-12.28, 2.59, 31.28], [-2.35, 6.51, 30.51], [-3.02, 2.6, 30.23], [-0.05, 4.76, 30.06], [-2.16, 4.56, 29.64], [-4.15, 4.73, 29.26], [-4.95, 2.79, 29.52], [-11.86, 2.78, 29.36], [-0.18, 0.84, 29.06], [-2.18, 0.9, 28.75], [-4.27, 0.98, 28.67], [-1.27, 3.02, 28.48], [-1.95, 5.74, 28.05]], "relaxed_positions_A": [[-6.22, 6.3, 8.01], [-6.22, 4.02, 7.26], [-8.3, 3.36, 8.5], [-8.3, 0.77, 8.65], [-4.15, 6.71, 11.07], [-4.15, 4.18, 10.96], [-6.22, 3.38, 12.19], [-6.22, 0.84, 12.19], [-6.22, 0.0, 14.59], [-6.22, 4.22, 14.59], [-8.3, 3.38, 15.78], [-8.3, 0.84, 15.78], [-4.15, 0.0, 18.18], [-4.15, 4.22, 18.18], [-6.22, 3.38, 19.38], [-6.22, 0.84, 19.38], [-6.22, 0.0, 21.77], [-6.22, 4.22, 21.77], [-8.3, 3.34, 22.89], [-8.32, 0.81, 23.03], [-4.1, 0.09, 25.22], [-4.21, 4.31, 25.43], [-6.33, 3.19, 26.4], [-6.14, 0.71, 26.48], [-2.07, 6.3, 8.01], [-2.07, 4.02, 7.26], [-4.15, 3.36, 8.5], [-4.15, 0.77, 8.65], [-12.45, 6.71, 11.07], [-12.45, 4.18, 10.96], [-2.07, 3.38, 12.19], [-2.07, 0.84, 12.19], [-2.07, 0.0, 14.59], [-2.07, 4.22, 14.59], [-4.15, 3.38, 15.78], [-4.15, 0.84, 15.78], [0.0, 0.0, 18.18], [0.0, 4.22, 18.18], [-2.07, 3.38, 19.38], [-2.07, 0.84, 19.38], [-2.07, 0.0, 21.77], [-2.07, 4.22, 21.77], [-4.14, 3.44, 23.02], [-4.16, 0.91, 22.85], [-0.03, 0.03, 25.37], [-12.18, 4.24, 25.31], [-1.93, 3.88, 26.4], [-2.09, 1.25, 26.14], [-10.37, 6.3, 8.01], [-10.37, 4.02, 7.26], [-12.45, 3.36, 8.5], [-12.45, 0.77, 8.65], [-8.3, 6.71, 11.07], [-8.3, 4.18, 10.96], [-10.37, 3.38, 12.19], [-10.37, 0.84, 12.19], [-10.37, 0.0, 14.59], [-10.37, 4.22, 14.59], [-12.45, 3.38, 15.78], [-12.45, 0.84, 15.78], [-8.3, 0.0, 18.18], [-8.3, 4.22, 18.18], [-10.37, 3.38, 19.38], [-10.37, 0.84, 19.38], [-10.37, 0.0, 21.77], [-10.37, 4.22, 21.77], [-0.01, 3.37, 22.95], [-12.43, 0.83, 22.95], [-8.32, -0.0, 25.46], [-8.31, 4.21, 25.3], [-10.2, 3.01, 26.45], [-10.46, 0.49, 26.83], [-9.67, 0.08, 46.5], [-10.34, 3.14, 46.1], [-7.25, 5.05, 46.04], [-9.36, 5.11, 45.6], [-11.34, 5.26, 45.18], [-5.98, 6.71, 45.29], [-6.61, 3.27, 45.06], [-7.44, 1.43, 45.69], [-9.42, 1.48, 45.12], [-11.47, 1.35, 44.5], [-8.5, 3.45, 44.33], [-8.98, 6.38, 44.06], [-5.84, 0.11, 43.3], [-6.37, 2.94, 42.96], [-9.61, 1.71, 42.79], [-5.46, 4.93, 42.39], [-7.44, 5.11, 42.15], [-8.32, 3.21, 42.13], [-8.91, 6.5, 42.02], [-9.82, 4.58, 42.01], [-5.54, 1.42, 41.71], [-7.62, 1.23, 41.34], [-10.86, 0.02, 41.16], [-5.35, 6.22, 40.8], [-7.94, 3.4, 40.12], [-8.66, 6.22, 39.76], [-5.68, 1.64, 39.57], [-7.76, 1.45, 39.2], [-9.73, 1.67, 39.06], [-10.58, 6.51, 38.93], [-11.22, 3.02, 38.8], [-5.85, 4.48, 38.68], [-7.82, 4.7, 38.53], [-9.9, 4.52, 38.16], [-6.93, 6.7, 37.98], [-7.65, 2.76, 37.62], [-10.23, 6.7, 36.93], [-10.95, 2.75, 36.57], [-7.97, 4.93, 36.38], [-10.06, 4.75, 36.01], [-5.8, 1.59, 35.87], [-6.65, 6.43, 35.74], [-7.29, 2.94, 35.61], [-8.14, 1.02, 35.49], [-10.11, 1.24, 35.35], [-5.97, 4.43, 34.97], [-9.22, 3.23, 34.79], [-9.94, 6.05, 34.43], [-6.3, 6.61, 33.74], [-6.98, 2.66, 33.37], [-10.27, 1.46, 33.2], [-6.13, 4.66, 32.8], [-8.1, 4.89, 32.77], [-8.93, 2.95, 32.57], [-9.57, 6.23, 32.41], [-10.42, 4.27, 32.26], [-6.2, 1.11, 32.14], [-8.26, 0.95, 31.78], [-11.53, 6.51, 31.61], [-5.99, 5.88, 31.14], [-8.31, 3.2, 30.64], [-9.37, 5.88, 30.26], [-6.35, 1.34, 30.0], [-8.4, 1.16, 29.56], [-10.37, 1.44, 29.79], [-11.2, 6.22, 29.42], [-5.63, 6.18, 29.11], [-6.35, 4.08, 28.61], [-8.43, 4.34, 29.03], [-10.52, 4.25, 28.53], [-7.61, 6.24, 28.63], [-8.43, 2.52, 28.1], [-3.45, 3.46, 46.5], [-4.12, 6.52, 46.1], [-1.03, 1.67, 46.04], [-3.13, 1.73, 45.6], [-5.12, 1.88, 45.18], [-12.2, 3.32, 45.29], [-0.39, 6.65, 45.06], [-1.22, 4.81, 45.69], [-3.2, 4.86, 45.12], [-5.25, 4.73, 44.5], [-2.28, 0.07, 44.33], [-2.76, 3.0, 44.06], [-12.06, 3.49, 43.3], [-0.15, 6.32, 42.96], [-3.39, 5.09, 42.79], [-11.69, 1.55, 42.39], [-1.21, 1.73, 42.15], [-2.1, 6.59, 42.13], [-2.69, 3.12, 42.02], [-3.6, 1.2, 42.01], [-11.76, 4.8, 41.71], [-1.39, 4.61, 41.34], [-4.63, 3.4, 41.16], [-11.58, 2.84, 40.8], [-1.71, 0.02, 40.12], [-2.44, 2.84, 39.76], [-11.9, 5.02, 39.57], [-1.54, 4.83, 39.2], [-3.51, 5.06, 39.06], [-4.36, 3.13, 38.93], [-5.0, 6.4, 38.8], [-12.07, 1.1, 38.68], [-1.59, 1.32, 38.53], [-3.68, 1.14, 38.16], [-0.7, 3.32, 37.98], [-1.42, 6.14, 37.62], [-4.0, 3.31, 36.93], [-4.73, 6.14, 36.57], [-1.75, 1.55, 36.38], [-3.83, 1.37, 36.01], [-12.03, 4.97, 35.87], [-0.43, 3.05, 35.74], [-1.07, 6.32, 35.61], [-1.92, 4.4, 35.49], [-3.89, 4.62, 35.35], [-12.2, 1.05, 34.97], [-2.99, 6.61, 34.79], [-3.72, 2.67, 34.43], [-0.07, 3.23, 33.74], [-0.79, 6.06, 33.4], [-4.06, 4.84, 33.18], [-12.35, 1.26, 32.84], [-1.88, 1.49, 32.74], [-2.72, 6.34, 32.52], [-3.32, 2.84, 32.42], [-4.22, 0.92, 32.26], [-12.4, 4.55, 32.2], [-2.02, 4.36, 31.83], [-5.29, 3.12, 31.55], [-12.32, 2.58, 31.28], [-2.32, 6.52, 30.53], [-3.03, 2.61, 30.25], [-0.04, 4.75, 30.06], [-2.16, 4.55, 29.65], [-4.15, 4.74, 29.3], [-4.95, 2.79, 29.53], [-11.86, 2.77, 29.37], [-0.17, 0.84, 29.06], [-2.17, 0.89, 28.75], [-4.25, 0.97, 28.7], [-1.27, 3.01, 28.49], [-1.94, 5.74, 28.06]], "largest_force_eV_per_A": 0.038}, "run_times": ["structure search with the learned potential PET-MAD and D3 (216 atoms): 580 s on 16 vCPUs (AMD EPYC).", "r²SCAN+rVV10 potentials and edges of a bulk crystal in our DFT code, 2 runs (4 to 12 atoms): 5 to 13 s each on 16 vCPUs (AMD EPYC, Intel Xeon).", "HSE06 band edges of a bulk crystal in our DFT code, 2 runs (4 to 12 atoms): 9 to 23 s each on 16 vCPUs (AMD EPYC, Intel Xeon).", "r²SCAN+rVV10 relaxation of a slab in our DFT code, 3 runs (72 to 216 atoms): 54 to 1,569 s each on 16 vCPUs (AMD EPYC, Intel Xeon).", "r²SCAN+rVV10 single point of a slab in our DFT code, 3 runs (72 to 216 atoms): 42 to 719 s each on 16 vCPUs (AMD EPYC, Intel Xeon)."]}